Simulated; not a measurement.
{"series": "OH replaced by X (3.3 per nm²), on amorphous HfO₂ with 6.7 OH per nm²", "what_changes": "the halogen X", "about": "These values are gathered from the members' own records, and the series may have further members that aren't given here. A pair of members is compared in the methods that have both. The methods disagree on it if two put it in opposite orders, each by more than any stated margin, and it's otherwise too close to tell if one is within that margin. Signs are counted likewise. A percentage is null where the mean size is within the margin. Agreement between methods doesn't show that they're right.", "quantities": [{"quantity": "the mean energy of OH(surface) + HX(g) → X(surface) + H₂O(g), in eV", "methods_and_checks": ["r²SCAN+rVV10, on the lowest structures that a search on learned potentials and DFT's relaxations found. A mean or a change counts from the starting surface. RPBE, rev-vdW-DF2 and HSE06 are single points on the r²SCAN+rVV10 structures and lattice, and of those only rev-vdW-DF2 has dispersion. The cell keeps the untreated lattice, so a modified layer can be strained. Energies have no zero-point, thermal or spin–orbit terms, and none is a barrier. These values haven't been checked against measurements."], "members": [{"member": "F", "note": "Back bonds broken in the cell, besides those of the atoms that were exchanged: 3. Added atoms that lie beneath a neighbour: 0. New bonds among the surface's own atoms: 2 Hf–O.", "r²SCAN+rVV10": -0.55, "RPBE": -0.62, "rev-vdW-DF2": -0.5, "HSE06": -0.58}, {"member": "Cl", "note": "Back bonds broken in the cell, besides those of the atoms that were exchanged: 1. Added atoms that lie beneath a neighbour: 0. New bonds among the surface's own atoms: 2 Hf–O.", "r²SCAN+rVV10": -0.41, "RPBE": -0.36, "rev-vdW-DF2": -0.37, "HSE06": -0.39}, {"member": "Br", "note": "Back bonds broken in the cell, besides those of the atoms that were exchanged: 1. Added atoms that lie beneath a neighbour: 0. New bonds among the surface's own atoms: 2 Hf–O.", "r²SCAN+rVV10": -0.47, "RPBE": -0.36, "rev-vdW-DF2": -0.41, "HSE06": -0.43}], "agreement": {"margin": 0.03, "all methods": {"on_each_member's_sign": {"agree": 3, "disagree": 0}, "on_each_pair's_order": {"agree": 2, "disagree": 0, "too_close_to_tell": 1}}, "RPBE against r²SCAN+rVV10": {"on_each_member's_sign": {"agree": 3, "disagree": 0}, "on_each_pair's_order": {"agree": 2, "disagree": 0, "too_close_to_tell": 1}, "mean_difference": 0.03, "mean_absolute_difference_as_percent_of_the_mean_size": 16.1, "mean_absolute_difference_in_changes_between_members_as_percent_of_their_mean_size": 128.6}, "rev-vdW-DF2 against r²SCAN+rVV10": {"on_each_member's_sign": {"agree": 3, "disagree": 0}, "on_each_pair's_order": {"agree": 3, "disagree": 0}, "mean_difference": 0.05, "mean_absolute_difference_as_percent_of_the_mean_size": 10.5, "mean_absolute_difference_in_changes_between_members_as_percent_of_their_mean_size": 14.3}, "HSE06 against r²SCAN+rVV10": {"on_each_member's_sign": {"agree": 3, "disagree": 0}, "on_each_pair's_order": {"agree": 3, "disagree": 0}, "mean_difference": 0.01, "mean_absolute_difference_as_percent_of_the_mean_size": 6.3, "mean_absolute_difference_in_changes_between_members_as_percent_of_their_mean_size": 50.0}}}, {"quantity": "the rise of the vacuum level over the slab's inside, in eV", "methods_and_checks": ["r²SCAN+rVV10, on the lowest structures that a search on learned potentials and DFT's relaxations found. A mean or a change counts from the starting surface. RPBE, rev-vdW-DF2 and HSE06 are single points on the r²SCAN+rVV10 structures and lattice, and of those only rev-vdW-DF2 has dispersion. The cell keeps the untreated lattice, so a modified layer can be strained. Energies have no zero-point, thermal or spin–orbit terms, and none is a barrier. These values haven't been checked against measurements. A rebuilt layer's shift of levels depends on the structure that its search ended in, which all the methods share. In 76 such layers a second search moved it by a mean 22% (0.24 eV) in r²SCAN+rVV10, and by up to 2 eV, with a change of sign. It moved 78 plain overlayers' shifts by a mean 4%, and seven of those by 0.05 to 0.5 eV."], "members": [{"member": "F", "r²SCAN+rVV10": 1.16, "RPBE": 1.11, "rev-vdW-DF2": 1.12, "HSE06": 1.21}, {"member": "Cl", "r²SCAN+rVV10": 1.42, "RPBE": 1.41, "rev-vdW-DF2": 1.37, "HSE06": 1.42}, {"member": "Br", "r²SCAN+rVV10": 1.56, "RPBE": 1.53, "rev-vdW-DF2": 1.48, "HSE06": 1.56}], "agreement": {"margin": 0.03, "all methods": {"on_each_member's_sign": {"agree": 3, "disagree": 0}, "on_each_pair's_order": {"agree": 3, "disagree": 0}}, "RPBE against r²SCAN+rVV10": {"on_each_member's_sign": {"agree": 3, "disagree": 0}, "on_each_pair's_order": {"agree": 3, "disagree": 0}, "mean_difference": -0.03, "mean_absolute_difference_as_percent_of_the_mean_size": 2.2, "mean_absolute_difference_in_changes_between_members_as_percent_of_their_mean_size": 10.0}, "rev-vdW-DF2 against r²SCAN+rVV10": {"on_each_member's_sign": {"agree": 3, "disagree": 0}, "on_each_pair's_order": {"agree": 3, "disagree": 0}, "mean_difference": -0.0567, "mean_absolute_difference_as_percent_of_the_mean_size": 4.1, "mean_absolute_difference_in_changes_between_members_as_percent_of_their_mean_size": 10.0}, "HSE06 against r²SCAN+rVV10": {"on_each_member's_sign": {"agree": 3, "disagree": 0}, "on_each_pair's_order": {"agree": 3, "disagree": 0}, "mean_difference": 0.0167, "mean_absolute_difference_as_percent_of_the_mean_size": 1.2, "mean_absolute_difference_in_changes_between_members_as_percent_of_their_mean_size": 12.5}}}, {"quantity": "the energy to take off HfX₄(g), in eV", "methods_and_checks": ["r²SCAN+rVV10. Each value is one local removal from the lowest structure that a search found, with ligands from within 5 Å. What stays behind was only relaxed, so a value is an upper bound, and can jump by several eV between members with the atom that was within reach and how well its hole heals. All the methods share those structures, so their agreement doesn't make such a jump a trend in etching. None has been checked against a measurement. RPBE, rev-vdW-DF2 and HSE06 are single points on the r²SCAN+rVV10 structures and lattice, and of those only rev-vdW-DF2 has dispersion. The cell keeps the untreated lattice, so a modified layer can be strained. Energies have no zero-point, thermal or spin–orbit terms, and none is a barrier."], "members": [{"member": "F", "note": "Bonds cut: 3 Hf–F and 4 Hf–O. It had 2 of its 4 ligands, and took 2 from other atoms.", "r²SCAN+rVV10": 5.34, "RPBE": 2.78, "rev-vdW-DF2": 4.45, "HSE06": 4.41}, {"member": "Cl", "note": "Bonds cut: 5 Hf–O and 4 Hf–Cl. It had 2 of its 4 ligands, and took 2 from other atoms. With the rest in its lowest known form it would be 5.56 eV in r²SCAN+rVV10.", "r²SCAN+rVV10": 7.55, "RPBE": 4.83, "rev-vdW-DF2": 6.73, "HSE06": 6.39}], "agreement": {"margin": 0.03, "all methods": {"on_each_member's_sign": {"agree": 2, "disagree": 0}, "on_each_pair's_order": {"agree": 1, "disagree": 0}}, "RPBE against r²SCAN+rVV10": {"on_each_member's_sign": {"agree": 2, "disagree": 0}, "on_each_pair's_order": {"agree": 1, "disagree": 0}, "mean_difference": -2.64, "mean_absolute_difference_as_percent_of_the_mean_size": 41.0, "mean_absolute_difference_in_changes_between_members_as_percent_of_their_mean_size": 7.2}, "rev-vdW-DF2 against r²SCAN+rVV10": {"on_each_member's_sign": {"agree": 2, "disagree": 0}, "on_each_pair's_order": {"agree": 1, "disagree": 0}, "mean_difference": -0.855, "mean_absolute_difference_as_percent_of_the_mean_size": 13.3, "mean_absolute_difference_in_changes_between_members_as_percent_of_their_mean_size": 3.2}, "HSE06 against r²SCAN+rVV10": {"on_each_member's_sign": {"agree": 2, "disagree": 0}, "on_each_pair's_order": {"agree": 1, "disagree": 0}, "mean_difference": -1.04, "mean_absolute_difference_as_percent_of_the_mean_size": 16.2, "mean_absolute_difference_in_changes_between_members_as_percent_of_their_mean_size": 10.4}}}]}